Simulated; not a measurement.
{"series": "Paramagnetic pairs with a vacancy of N in wurtzite AlN, at the charge -1", "what_changes": "its partner (a small v is a vacancy)", "about": "These values are gathered from the members' own records, and the series may have further members that aren't given here. A pair of members is compared in the methods that have both. The methods disagree on it if two put it in opposite orders, each by more than any stated margin, and it's otherwise too close to tell if one is within that margin. Signs are counted likewise. A percentage is null where the mean size is within the margin. Agreement between methods doesn't show that they're right.", "quantities": [{"quantity": "the principal hyperfine coupling of ²⁷Al, for the shell and along the axis where it's largest in HSE06, in MHz", "methods_and_checks": ["These are calculated by DFT in VASP, in HSE06, a dielectric-dependent PBE0, r²SCAN and PBEsol, all at HSE06's static structure, with no spin–orbit coupling. Even in the hybrids, a small isotropic part can be off by tens of per cent or more for that reason, as each record's tests on radicals show. Each cell has one k-point. For the same spin density a coupling goes as 1/S. Against measured couplings, HSE06's median error in size was 7% for nuclei other than transition-metal guests' own, which passed our check, and 39% for those, which missed it: d³ and d⁵ ions were too small, and the d⁷ and d⁸ ions of Co, Ni and Cu too large."], "members": [{"member": "Be_Al, S = 1/2", "HSE06": 500.0, "DD-PBE0": 498.0, "r²SCAN": 525.0, "PBEsol": 449.0}, {"member": "C_N, S = 1/2", "HSE06": 220.0, "DD-PBE0": 219.0, "r²SCAN": 229.0, "PBEsol": 211.0}, {"member": "Ca_Al, S = 1/2", "HSE06": 431.0, "DD-PBE0": 429.0, "r²SCAN": 451.0, "PBEsol": 377.0}, {"member": "Ge_Al, S = 1/2", "note": "never the lowest charge", "HSE06": 348.0, "DD-PBE0": 348.0, "r²SCAN": 335.0, "PBEsol": 327.0}, {"member": "H_i, S = 1/2", "HSE06": 290.0, "DD-PBE0": 290.0, "r²SCAN": 300.0, "PBEsol": 269.0}, {"member": "Hf_Al, S = 1/2", "HSE06": 276.0, "DD-PBE0": 276.0, "r²SCAN": 282.0, "PBEsol": 255.0}, {"member": "Mg_Al, S = 1/2", "HSE06": 467.0, "DD-PBE0": 465.0, "r²SCAN": 489.0, "PBEsol": 421.0}, {"member": "O_N, S = 1/2", "HSE06": 380.0, "DD-PBE0": 379.0, "r²SCAN": 367.0, "PBEsol": 358.0}, {"member": "S_N, S = 1/2", "HSE06": 393.0, "DD-PBE0": 392.0, "r²SCAN": 395.0, "PBEsol": 372.0}, {"member": "Sc_Al, S = 1", "HSE06": 149.0, "DD-PBE0": 149.0, "r²SCAN": 149.0, "PBEsol": 145.0}, {"member": "Si_Al, S = 1/2", "HSE06": 351.0, "DD-PBE0": 351.0, "r²SCAN": 333.0, "PBEsol": 329.0}, {"member": "Y_Al, S = 1", "note": "another state is close", "HSE06": 170.0, "DD-PBE0": 170.0, "r²SCAN": 170.0, "PBEsol": 163.0}, {"member": "Zn_Al, S = 1/2", "HSE06": 336.0, "DD-PBE0": 334.0, "r²SCAN": 336.0, "PBEsol": 297.0}, {"member": "Zr_Al, S = 1/2", "note": "a small coupling of Zr is rough; the PAW file's error in its metal's a is large", "HSE06": 228.0, "DD-PBE0": 227.0, "r²SCAN": 235.0, "PBEsol": 212.0}, {"member": "v_Al, S = 1/2", "HSE06": 141.0, "DD-PBE0": 140.0, "r²SCAN": 157.0, "PBEsol": 150.0}], "agreement": {"margin": 1.0, "all methods": {"on_each_member's_sign": {"agree": 15, "disagree": 0}, "on_each_pair's_order": {"agree": 100, "disagree": 3, "too_close_to_tell": 2}}, "DD-PBE0 against HSE06": {"on_each_member's_sign": {"agree": 15, "disagree": 0}, "on_each_pair's_order": {"agree": 105, "disagree": 0}, "mean_difference": -0.867, "mean_absolute_difference_as_percent_of_the_mean_size": 0.3, "mean_absolute_difference_in_changes_between_members_as_percent_of_their_mean_size": 0.7}, "r²SCAN against HSE06": {"on_each_member's_sign": {"agree": 15, "disagree": 0}, "on_each_pair's_order": {"agree": 101, "disagree": 3, "too_close_to_tell": 1}, "mean_difference": 4.87, "mean_absolute_difference_as_percent_of_the_mean_size": 3.4, "mean_absolute_difference_in_changes_between_members_as_percent_of_their_mean_size": 11.2}, "PBEsol against HSE06": {"on_each_member's_sign": {"agree": 15, "disagree": 0}, "on_each_pair's_order": {"agree": 103, "disagree": 1, "too_close_to_tell": 1}, "mean_difference": -23.0, "mean_absolute_difference_as_percent_of_the_mean_size": 7.8, "mean_absolute_difference_in_changes_between_members_as_percent_of_their_mean_size": 14.9}}}, {"quantity": "the principal hyperfine coupling of ¹⁴N, for the shell and along the axis where it's largest in HSE06, in MHz", "methods_and_checks": ["These are calculated by DFT in VASP, in HSE06, a dielectric-dependent PBE0, r²SCAN and PBEsol, all at HSE06's static structure, with no spin–orbit coupling. Even in the hybrids, a small isotropic part can be off by tens of per cent or more for that reason, as each record's tests on radicals show. Each cell has one k-point. For the same spin density a coupling goes as 1/S. Against measured couplings, HSE06's median error in size was 7% for nuclei other than transition-metal guests' own, which passed our check, and 39% for those, which missed it: d³ and d⁵ ions were too small, and the d⁷ and d⁸ ions of Co, Ni and Cu too large."], "members": [{"member": "Be_Al, S = 1/2", "HSE06": 29.2, "DD-PBE0": 29.3, "r²SCAN": 31.3, "PBEsol": 26.3}, {"member": "C_N, S = 1/2", "HSE06": 29.9, "DD-PBE0": 29.9, "r²SCAN": 32.1, "PBEsol": 28.7}, {"member": "Ca_Al, S = 1/2", "HSE06": 28.6, "DD-PBE0": 28.5, "r²SCAN": 30.4, "PBEsol": 26.4}, {"member": "Ge_Al, S = 1/2", "note": "never the lowest charge", "HSE06": 29.7, "DD-PBE0": 29.7, "r²SCAN": 32.0, "PBEsol": 27.3}, {"member": "H_i, S = 1/2", "HSE06": 30.9, "DD-PBE0": 30.8, "r²SCAN": 33.2, "PBEsol": 28.9}, {"member": "Hf_Al, S = 1/2", "HSE06": 29.7, "DD-PBE0": 29.7, "r²SCAN": 32.2, "PBEsol": 28.2}, {"member": "Mg_Al, S = 1/2", "HSE06": 30.3, "DD-PBE0": 30.2, "r²SCAN": 32.5, "PBEsol": 28.3}, {"member": "O_N, S = 1/2", "HSE06": 28.1, "DD-PBE0": 28.1, "r²SCAN": 30.2, "PBEsol": 26.9}, {"member": "S_N, S = 1/2", "HSE06": 35.1, "DD-PBE0": 35.0, "r²SCAN": 37.6, "PBEsol": 31.7}, {"member": "Sc_Al, S = 1", "HSE06": 14.5, "DD-PBE0": 14.5, "r²SCAN": 15.6, "PBEsol": 12.8}, {"member": "Si_Al, S = 1/2", "HSE06": 31.0, "DD-PBE0": 30.9, "r²SCAN": 33.1, "PBEsol": 29.4}, {"member": "Y_Al, S = 1", "note": "another state is close", "HSE06": 16.3, "DD-PBE0": 16.3, "r²SCAN": 17.5, "PBEsol": 15.5}, {"member": "Zn_Al, S = 1/2", "HSE06": 26.3, "DD-PBE0": 26.2, "r²SCAN": 27.3, "PBEsol": 24.6}, {"member": "Zr_Al, S = 1/2", "note": "a small coupling of Zr is rough; the PAW file's error in its metal's a is large", "HSE06": 29.0, "DD-PBE0": 29.0, "r²SCAN": 31.4, "PBEsol": 27.2}, {"member": "v_Al, S = 1/2", "note": "In PBEsol this coupling differs between the one k-point and a mesh by 11% of the larger.", "HSE06": 11.0, "DD-PBE0": 10.9, "r²SCAN": 12.2, "PBEsol": 9.89}], "agreement": {"margin": 1.0, "all methods": {"on_each_member's_sign": {"agree": 15, "disagree": 0}, "on_each_pair's_order": {"agree": 77, "disagree": 0, "too_close_to_tell": 28}}, "DD-PBE0 against HSE06": {"on_each_member's_sign": {"agree": 15, "disagree": 0}, "on_each_pair's_order": {"agree": 82, "disagree": 0, "too_close_to_tell": 23}, "mean_difference": -0.04, "mean_absolute_difference_as_percent_of_the_mean_size": 0.2, "mean_absolute_difference_in_changes_between_members_as_percent_of_their_mean_size": 1.0}, "r²SCAN against HSE06": {"on_each_member's_sign": {"agree": 15, "disagree": 0}, "on_each_pair's_order": {"agree": 81, "disagree": 0, "too_close_to_tell": 24}, "mean_difference": 1.93, "mean_absolute_difference_as_percent_of_the_mean_size": 7.3, "mean_absolute_difference_in_changes_between_members_as_percent_of_their_mean_size": 8.5}, "PBEsol against HSE06": {"on_each_member's_sign": {"agree": 15, "disagree": 0}, "on_each_pair's_order": {"agree": 79, "disagree": 0, "too_close_to_tell": 26}, "mean_difference": -1.83, "mean_absolute_difference_as_percent_of_the_mean_size": 6.9, "mean_absolute_difference_in_changes_between_members_as_percent_of_their_mean_size": 11.3}}}]}